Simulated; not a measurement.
{"formula": "Ba2AlAsSe5", "space_group": "Pnma", "property": "band gap", "method": {"name": "HSE06, without phonons or spin–orbit coupling, but for the values that name the coupling", "program": "dft", "known_error": "In our tests on 150 semiconductors to which it gave 1 to 4 eV, HSE06 missed the measured gap by 0.3 eV on average, and was up to about 1 eV too narrow in ionic ones."}, "notes": ["HSE06's band edges were sought on its k-mesh, at points where the ground state's bands lie at or near their edges, and where its own levels pointed to a narrower gap. So a place that symmetry doesn't fix is usually taken from those bands, and is only rough.", "In our tests on 16 gaps under 4 eV, HSE06 with the coupling was 0.2 eV narrower than measured on average, and it can be 1 eV narrower in an ionic crystal.", "Coordinates of k are in the reciprocal axes of the conventional cell."], "structure": {"cell": {"a": 12.698, "b": 8.993, "c": 9.229}, "sites": [["Ba", "8d", 0.174, 0.0064, 0.1322], ["Al", "4c", 0.4029, 0.25, 0.3334], ["As", "4c", 0.4614, 0.25, -0.0039], ["Se", "4c", 0.0097, 0.25, 0.9606], ["Se", "4c", 0.2237, 0.25, 0.3977], ["Se", "4c", 0.2871, 0.25, 0.8966], ["Se", "8d", 0.0578, 0.5458, 0.6731]], "relaxed_in": "r²SCAN+rVV10", "starting_structure": "a guess, made by putting other elements into another crystal's structure, and relaxing or resizing it with learned potentials"}, "values": {"band_gap_eV": 2.9, "gap_type": "indirect", "valence_top_at": "zone-boundary point k = (0, 0.5, 0.5)", "conduction_bottom_at": "near k = (0, 0, 0.22)", "least_direct_gap_eV": 2.98, "least_direct_gap_at": "near k = (0, 0, 0.22)", "band_gap_with_spin_orbit_eV": 2.83}, "ground_state": {"method": "r²SCAN+rVV10", "program": "dft", "energy_above_hull_meV_per_atom": 0, "band_gap_eV": 2.38, "magnetic_order": "none"}, "notes_on_the_results": {"notes": ["The gap with spin–orbit coupling is HSE06's, less the 0.07 eV that the coupling takes from the gap in r²SCAN on this structure."]}, "run_times": {"this_property": ["HSE06 single point with band energies (36 atoms, 4 k-points, bands at 5 k-points): 71 s on 32 vCPUs (Intel Xeon).", "r²SCAN single point (36 atoms, 8 k-points): 35 s on 4 vCPUs (Intel Xeon).", "r²SCAN single point (36 atoms, 36 k-points): 23 s on 16 vCPUs (Intel Xeon).", "r²SCAN single point with band energies, 4 runs (36 atoms, 8 k-points): from 14 s (bands at 7 k-points) to 57 s (bands at 48 k-points) on 16 vCPUs (Intel Xeon), summing to 2.4 min.", "r²SCAN+SOC single point with band energies (36 atoms, 8 k-points, with a search for the band edges over many further k-points): 2.1 min on 16 vCPUs (Intel Xeon).", "Together these used 2.0 vCPU-hours.", "Of these, the runs added for a study of the band edges with spin–orbit coupling (methods run: r²SCAN, r²SCAN+SOC) used 80 vCPU-minutes.", "A calculation may also rest on runs that weren't added for it."]}}